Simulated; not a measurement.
{"material": "Fd-3m La₂Zr₂O₇(110) on P3₁21 Te(10-10)", "family": "junctions of semiconductors and insulators", "design": {"substrate": "Te", "film": "La2Zr2O7", "fit": 1}, "method": "One abrupt interface between two stoichiometric slabs in vacuum, at 0 K, with the film strained to the substrate. Indices are on the axes of each space group's standard setting. Each crystal was relaxed beforehand in r²SCAN+rVV10 in VASP. The learned potential PET-MAD ranked its faces and endings, and with D3 chose the arrangement, and but for magnetic metals and some other magnets set the film's thinning and inner displacements and each slab's far face, which DFT holds as they are. r²SCAN+rVV10 in our DFT code (PAW, 480 eV, dipole correction) relaxed up to 6 Å on each side of the interface, and the same atoms of each slab alone, for up to three pairs of endings. The values are those of the pair with the highest work of separation less the cost of its two cuts, which is the potential's less what the bare slabs gain in DFT. Band edges are those of the unstrained bulk crystals in HSE06, plus any spin–orbit shift from r²SCAN in VASP, lined up by the atoms' potentials in each slab's middle, and followed to the interface along any field there.", "check_against_measurements": {"summary": "The valence offsets were compared with published measurements on 103 pairs, whatever face was measured, and the conduction offsets on 40, many of them derived from measured gaps. They were 0.91 and 0.93 eV off (root mean square). Half of the valence offsets were within 0.38 eV, but 19 missed by over 1 eV, and the worst by 3.9 eV. Sorted afterwards, those with a face that is said to be made neutral by a partly filled plane, or with a warning of a field, did no better than predicting no change, and those with a gap of over 6 eV were about 1.2 eV off. The work and the dipole are unchecked. About a fifth of the library was added after this comparison: most of its magnets, ordered alloys and semimetals, every crystal of over 24 atoms, and those with Pr, Nd or a noble gas.", "properties": {"valence offset": {"bar": "missed, with a mean error in a change of 0.92 eV, against a bar of 0.35 and 1.76 for predicting no change", "least_change_taken_as_resolved": "0.95 eV"}, "conduction offset": {"bar": "missed, with a mean error in a change of 0.70 eV, against a bar of 0.35 and 1.42 for predicting no change", "least_change_taken_as_resolved": "0.95 eV"}}}, "known_limit": "Our DFT code often warns that a k-mesh, which is shifted off Γ, lacks the crystal's symmetry. For 107 bulk crystals with that warning, the HSE06 gaps were within 0.1 eV of VASP's. Its effect on the slabs is untested.", "warnings": ["Nothing tests how far the two crystals would react in time, or whether this interface could be grown. Other faces, endings or oxygen contents can give very different values."], "caution": "Some of these results are doubtful; see the notes after them.", "substrate": {"formula": "Te", "space_group": "P3_121", "lattice_lengths_A": [4.467, 4.467, 5.95], "face": "(10-10)", "cells_in_the_ending": 1, "outer_planes_before_relaxing": "Te, Te at 1.0 Å, Te at 2.1 Å", "hse06_gap_eV": 0.41, "r2scan_rvv10_gap_without_spin_orbit_coupling_eV": 0.34, "spin_orbit_coupling_included": true, "bare_ionisation_energy_eV": 4.7, "bare_electron_affinity_eV": 4.29}, "film": {"formula": "La2Zr2O7", "space_group": "Fd-3m", "lattice_lengths_A": [10.784, 10.784, 10.784], "face": "(110)", "cells_in_the_ending": 1, "outer_planes_before_relaxing": "O₂, LaZr at 0.3 Å, O₂ at 0.7 Å, La₂Zr₂O₆ at 2.2 Å (the cut goes through a plane of O₄, and leaves it partly filled, with O₂)", "on_the_relaxed_bare_face": "each element's outermost atom lies at a depth of 0.0 Å for O, 0.2 Å for La and 0.4 Å for Zr", "note": "The lattice lengths are the unstrained crystal's, and the bare levels the strained film's.", "hse06_gap_eV": 5.55, "r2scan_rvv10_gap_without_spin_orbit_coupling_eV": 4.49, "spin_orbit_coupling_included": true, "bare_ionisation_energy_eV": 6.64, "bare_electron_affinity_eV": 1.1}, "fit": "1 cell of La₂Zr₂O₇(110) on 3 of Te(10-10), with [1-10] along [1-21-3], in 79.7 Å² and 164 atoms; the film is strained by +1.5% and −4.4% in the plane and +1.4% along its normal", "values": {"valence_offset_eV": -2.07, "conduction_offset_eV": 3.06, "work_of_separation_J_per_m2": 0.29, "shortest_distance_across_A": 2.75, "interface_dipole_eV": -0.13, "alignment": "straddling (type I), with the lower conduction edge in Te and the higher valence edge in Te"}, "standard_errors": {}, "definitions": {"valence_offset_eV": "The film's valence edge less the substrate's.", "conduction_offset_eV": "The film's conduction edge less the substrate's.", "work_of_separation_J_per_m2": "The energy to part the interface into two relaxed slabs, with the film still strained.", "shortest_distance_across_A": "The shortest distance between an atom of the substrate and one of the film.", "interface_dipole_eV": "How far joining raises the film's levels against the substrate's, from where a common vacuum level puts them."}, "search": ["the learned potential PET-MAD, with D3's dispersion, relaxed 32 placings, and has a work of separation of 0.38 J/m² for this one", "Te ends, before relaxing and in one cell of its face, in Te, Te at 1.0 Å, Te at 2.1 Å", "La₂Zr₂O₇ ends, before relaxing and in one cell of its face, in O₂, LaZr at 0.3 Å, O₂ at 0.7 Å, La₂Zr₂O₆ at 2.2 Å (the cut goes through a plane of O₄, and leaves it partly filled, with O₂)"], "other_endings": [], "bonding": "shortest distance across 2.75 Å (O–Te, the film's atom first); contacts within 1.17 times their covalent radii and 0.7 Å of both atoms' shortest: Zr–Te 1.3 per nm² at 3.03 Å, La–Te 2.5 per nm² at 3.65–3.71 Å", "structure": {"cell_A": [[4.467, 5.95, 0.0], [-8.933, 5.95, 0.0], [0.0, 0.0, 57.6]], "symbols": "Te Te Te Te Te Te Te Te Te Te Te Te Te Te Te Te Te Te Te Te Te Te Te Te Te Te Te Te Te Te Te Te Te Te Te Te Te Te Te Te Te Te Te Te Te Te Te Te Te Te Te Te Te Te O O La Zr O O La La Zr Zr O O O O O O O O O O La La Zr Zr O O O O La La Zr Zr O O O O O O O O O O La La Zr Zr O O O O La La Zr Zr O O O O O O O O O O La La Zr Zr O O O O La La Zr Zr O O O O O O O O O O La La Zr Zr O O O O La La Zr Zr O O O O O O O O La Zr O O", "substrate_atoms": 54, "positions_from_the_learned_potential_A": [[-1.72, 5.84, 7.12], [-3.4, 7.85, 8.03], [-1.65, 9.83, 9.14], [-3.89, 5.94, 11.04], [-1.18, 7.93, 12.05], [-3.87, 9.92, 13.08], [-1.64, 5.95, 14.89], [-3.42, 7.93, 15.92], [-1.64, 9.92, 16.94], [-3.87, 5.95, 18.76], [-1.18, 7.93, 19.79], [-3.87, 9.92, 20.81], [-1.64, 5.95, 22.63], [-3.42, 7.93, 23.65], [-1.67, 9.94, 24.68], [-3.84, 6.01, 26.65], [-1.25, 7.97, 27.66], [-3.88, 9.92, 28.74], [-6.18, 5.84, 7.12], [1.07, 1.9, 8.03], [2.82, 3.88, 9.14], [-8.36, 5.94, 11.04], [-5.65, 7.93, 12.05], [0.59, 3.97, 13.08], [-6.11, 5.95, 14.89], [1.05, 1.98, 15.92], [2.83, 3.97, 16.94], [-8.34, 5.95, 18.76], [-5.65, 7.93, 19.79], [0.59, 3.97, 20.81], [-6.11, 5.95, 22.63], [1.05, 1.98, 23.65], [2.81, 3.98, 24.66], [-8.35, 5.96, 26.71], [-5.59, 7.94, 27.74], [0.64, 4.04, 28.29], [2.75, 5.84, 7.12], [1.07, 7.85, 8.03], [-1.65, 3.88, 9.14], [0.57, 5.94, 11.04], [-1.18, 1.98, 12.05], [-3.87, 3.97, 13.08], [2.83, 5.95, 14.89], [1.05, 7.93, 15.92], [-1.64, 3.97, 16.94], [0.59, 5.95, 18.76], [-1.18, 1.98, 19.79], [-3.87, 3.97, 20.81], [2.83, 5.95, 22.63], [1.05, 7.93, 23.65], [-1.66, 3.98, 24.65], [0.53, 6.11, 26.42], [-1.25, 2.02, 27.57], [-4.11, 4.06, 28.7], [2.31, 5.56, 50.48], [0.28, 2.83, 50.48], [-2.16, 2.12, 50.27], [0.4, 4.84, 50.12], [-1.7, 4.52, 49.8], [-0.02, 6.88, 49.91], [1.31, 1.93, 48.4], [3.61, 4.95, 48.54], [-2.97, 5.04, 48.29], [-0.86, 7.86, 48.34], [-1.16, 1.41, 48.41], [-5.5, 8.69, 48.32], [-2.72, 7.02, 48.47], [-3.99, 3.36, 48.84], [0.98, 4.47, 48.29], [-7.44, 5.52, 48.36], [-1.82, 4.47, 46.76], [-4.43, 5.48, 46.82], [-1.82, 8.89, 46.78], [0.13, 7.01, 46.83], [-4.27, 7.98, 46.54], [-1.87, 1.91, 46.31], [0.27, 4.96, 46.38], [-6.52, 4.99, 46.55], [2.23, 5.45, 46.04], [-4.03, 10.46, 46.04], [-6.69, 6.97, 46.09], [0.38, 2.96, 46.11], [-0.89, 7.95, 44.51], [-3.12, 4.97, 44.51], [3.58, 4.97, 44.51], [1.34, 2.0, 44.51], [-3.12, 7.25, 44.51], [-3.12, 2.69, 44.51], [-0.51, 1.03, 44.51], [-5.73, 8.91, 44.51], [-5.75, 4.52, 44.51], [-0.49, 5.43, 44.51], [-4.05, 10.46, 42.91], [2.27, 5.43, 42.91], [0.41, 2.96, 42.9], [-6.66, 6.99, 42.9], [-2.01, 2.0, 42.58], [-4.24, 7.95, 42.58], [-6.47, 4.97, 42.58], [0.22, 4.97, 42.58], [-4.43, 5.43, 42.24], [-1.82, 4.51, 42.25], [0.04, 6.99, 42.26], [-1.83, 8.91, 42.26], [1.34, 2.0, 40.65], [3.58, 4.97, 40.65], [-3.12, 4.97, 40.65], [-0.89, 7.95, 40.65], [-0.89, 1.3, 40.65], [-5.36, 8.64, 40.65], [-2.74, 6.98, 40.64], [-3.5, 2.96, 40.65], [0.95, 4.52, 40.65], [-7.19, 5.43, 40.65], [-1.82, 4.51, 39.05], [-4.43, 5.43, 39.05], [-1.83, 8.91, 39.03], [0.04, 6.99, 39.03], [-4.24, 7.95, 38.71], [-2.01, 2.0, 38.71], [0.23, 4.97, 38.71], [-6.48, 4.97, 38.71], [2.27, 5.43, 38.38], [-4.05, 10.46, 38.38], [-6.66, 6.99, 38.39], [0.41, 2.96, 38.4], [-0.89, 7.95, 36.78], [-3.12, 4.97, 36.78], [3.58, 4.97, 36.78], [1.34, 2.0, 36.78], [-3.12, 7.25, 36.78], [-3.12, 2.69, 36.78], [-0.51, 1.03, 36.78], [-5.73, 8.91, 36.79], [-5.75, 4.52, 36.78], [-0.49, 5.43, 36.78], [-4.03, 10.48, 35.26], [2.15, 5.47, 35.38], [0.37, 2.96, 35.19], [-6.69, 6.97, 35.21], [-1.87, 1.87, 34.96], [-4.27, 8.01, 34.74], [-6.52, 4.99, 34.73], [0.27, 4.96, 34.88], [-4.43, 5.5, 34.51], [-1.84, 4.45, 34.54], [0.12, 7.03, 34.46], [-1.84, 8.9, 34.53], [1.31, 1.96, 32.94], [-5.2, 10.86, 32.46], [-3.0, 5.04, 33.02], [-0.88, 7.88, 32.96], [-1.13, 1.29, 32.91], [-5.47, 8.7, 32.95], [-2.74, 7.03, 32.81], [-4.05, 3.41, 32.43], [1.05, 4.51, 33.01], [-7.37, 5.51, 32.9], [-1.69, 4.5, 31.55], [-0.01, 6.89, 31.42], [-2.17, 2.1, 30.99], [0.36, 4.86, 31.16], [2.3, 5.6, 30.76], [0.33, 2.78, 30.94]], "relaxed_positions_A": [[-1.72, 5.84, 7.12], [-3.4, 7.85, 8.03], [-1.65, 9.83, 9.14], [-3.89, 5.94, 11.04], [-1.18, 7.93, 12.05], [-3.87, 9.92, 13.08], [-1.64, 5.95, 14.89], [-3.42, 7.93, 15.92], [-1.64, 9.92, 16.94], [-3.87, 5.95, 18.76], [-1.18, 7.93, 19.79], [-3.87, 9.92, 20.81], [-1.64, 5.95, 22.63], [-3.42, 7.93, 23.65], [-1.64, 9.93, 24.68], [-3.86, 5.95, 26.53], [-1.29, 7.89, 27.52], [-3.99, 9.9, 28.54], [-6.18, 5.84, 7.12], [1.07, 1.9, 8.03], [2.82, 3.88, 9.14], [-8.36, 5.94, 11.04], [-5.65, 7.93, 12.05], [0.59, 3.97, 13.08], [-6.11, 5.95, 14.89], [1.05, 1.98, 15.92], [2.83, 3.97, 16.94], [-8.34, 5.95, 18.76], [-5.65, 7.93, 19.79], [0.59, 3.97, 20.81], [-6.11, 5.95, 22.63], [1.05, 1.98, 23.65], [2.84, 3.97, 24.66], [-8.37, 5.92, 26.58], [-5.7, 7.9, 27.56], [0.57, 3.92, 28.31], [2.75, 5.84, 7.12], [1.07, 7.85, 8.03], [-1.65, 3.88, 9.14], [0.57, 5.94, 11.04], [-1.18, 1.98, 12.05], [-3.87, 3.97, 13.08], [2.83, 5.95, 14.89], [1.05, 7.93, 15.92], [-1.64, 3.97, 16.94], [0.59, 5.95, 18.76], [-1.18, 1.98, 19.79], [-3.87, 3.97, 20.81], [2.83, 5.95, 22.63], [1.05, 7.93, 23.65], [-1.62, 3.99, 24.64], [0.58, 5.97, 26.41], [-1.35, 1.94, 27.44], [-4.16, 4.03, 28.55], [2.3, 5.55, 50.48], [0.27, 2.82, 50.48], [-2.17, 2.11, 50.26], [0.38, 4.83, 50.12], [-1.72, 4.51, 49.8], [-0.04, 6.87, 49.91], [1.29, 1.92, 48.39], [3.59, 4.94, 48.54], [-2.99, 5.03, 48.29], [-0.88, 7.85, 48.34], [-1.18, 1.4, 48.41], [-5.52, 8.68, 48.32], [-2.74, 7.01, 48.47], [-4.0, 3.35, 48.84], [0.97, 4.46, 48.29], [-7.46, 5.51, 48.36], [-1.83, 4.46, 46.75], [-4.45, 5.47, 46.82], [-1.84, 8.88, 46.78], [0.11, 7.0, 46.83], [-4.28, 7.97, 46.54], [-1.89, 1.9, 46.31], [0.26, 4.95, 46.38], [-6.54, 4.97, 46.55], [2.21, 5.43, 46.04], [-4.05, 10.45, 46.03], [-6.71, 6.96, 46.09], [0.36, 2.95, 46.1], [-0.91, 7.94, 44.51], [-3.14, 4.96, 44.51], [3.56, 4.96, 44.51], [1.32, 1.98, 44.51], [-3.14, 7.24, 44.51], [-3.14, 2.68, 44.51], [-0.53, 1.01, 44.51], [-5.75, 8.9, 44.51], [-5.77, 4.51, 44.51], [-0.51, 5.41, 44.51], [-4.07, 10.45, 42.91], [2.25, 5.42, 42.91], [0.39, 2.94, 42.9], [-6.67, 6.97, 42.9], [-2.02, 1.98, 42.58], [-4.26, 7.93, 42.58], [-6.49, 4.96, 42.58], [0.21, 4.96, 42.58], [-4.45, 5.42, 42.24], [-1.83, 4.5, 42.25], [0.02, 6.97, 42.26], [-1.84, 8.89, 42.26], [1.33, 1.99, 40.65], [3.56, 4.96, 40.64], [-3.14, 4.96, 40.64], [-0.91, 7.94, 40.64], [-0.91, 1.29, 40.65], [-5.38, 8.63, 40.65], [-2.76, 6.96, 40.64], [-3.52, 2.95, 40.65], [0.93, 4.51, 40.65], [-7.21, 5.41, 40.64], [-1.83, 4.5, 39.05], [-4.45, 5.42, 39.05], [-1.84, 8.89, 39.03], [0.03, 6.97, 39.03], [-4.26, 7.93, 38.71], [-2.02, 1.98, 38.71], [0.21, 4.96, 38.71], [-6.49, 4.96, 38.71], [2.25, 5.42, 38.38], [-4.07, 10.45, 38.38], [-6.68, 6.97, 38.39], [0.39, 2.94, 38.39], [-0.91, 7.94, 36.78], [-3.14, 4.96, 36.78], [3.56, 4.96, 36.78], [1.32, 1.98, 36.78], [-3.14, 7.24, 36.78], [-3.14, 2.68, 36.78], [-0.53, 1.01, 36.78], [-5.75, 8.9, 36.78], [-5.77, 4.51, 36.78], [-0.51, 5.41, 36.78], [-4.05, 10.45, 35.23], [2.2, 5.43, 35.26], [0.37, 2.95, 35.18], [-6.7, 6.96, 35.19], [-1.89, 1.9, 34.96], [-4.29, 7.96, 34.76], [-6.54, 4.97, 34.74], [0.25, 4.95, 34.9], [-4.45, 5.47, 34.48], [-1.84, 4.44, 34.52], [0.12, 7.01, 34.44], [-1.85, 8.87, 34.52], [1.31, 1.91, 32.89], [-5.33, 10.88, 32.74], [-3.01, 5.02, 33.0], [-0.89, 7.88, 32.95], [-1.13, 1.37, 32.88], [-5.49, 8.66, 32.93], [-2.73, 7.0, 32.79], [-4.06, 3.38, 32.4], [0.99, 4.45, 33.0], [-7.43, 5.48, 32.92], [-1.71, 4.48, 31.51], [-0.03, 6.88, 31.38], [-2.18, 2.07, 30.99], [0.35, 4.86, 31.18], [2.28, 5.56, 30.81], [0.32, 2.78, 30.81]], "largest_force_eV_per_A": 0.054}, "notes_on_the_results": {"warnings": ["La₂Zr₂O₇'s bare levels, and so the dipole, are those of its partly filled plane, and may be far from a real surface's. So may the line-up, where the crystals hardly bond."]}, "run_times": ["structure search with the learned potential PET-MAD and D3 (164 atoms): 319 s on 16 vCPUs (Intel Xeon).", "r²SCAN+rVV10 potentials and edges of a bulk crystal in our DFT code, 2 runs (3 to 22 atoms): 4 to 9 s each on 16 vCPUs (AMD EPYC).", "HSE06 band edges of a bulk crystal in our DFT code (3 atoms): 7 s on 16 vCPUs (AMD EPYC).", "HSE06 band edges of a bulk crystal in our DFT code (22 atoms): 13 s on 60 vCPUs (AMD EPYC).", "r²SCAN+rVV10 relaxation of a slab in our DFT code, 3 runs (54 to 164 atoms): 59 to 1,477 s each on 16 vCPUs (AMD EPYC, Intel Xeon).", "r²SCAN+rVV10 single point of a slab in our DFT code, 3 runs (54 to 164 atoms): 57 to 603 s each on 16 vCPUs (Intel Xeon)."]}